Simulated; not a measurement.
{"series": "Wet etching by peracetic acid with HF, as an oxidant, with 3 further water molecules: SiH–SiH₃, with SiH₃ or OSiH₃ on the centre", "what_changes": "the number of OSiH₃ groups on the centre", "about": "These values are gathered from the members' own records, and the series may have further members that aren't given here. A pair of members is compared in the methods that have both. The methods disagree on it if two put it in opposite orders, each by more than any stated margin, and it's otherwise too close to tell if one is within that margin. Signs are counted likewise. A percentage is null where the mean size is within the margin. Agreement between methods doesn't show that they're right.", "quantities": [{"quantity": "the free-energy barrier at 25 °C, in kJ/mol, as the largest rise from the separate reactants, their complex or an intermediate", "methods_and_checks": ["Each cluster is a free molecule, whose name gives the bond that breaks after a dash, or as atoms 1 and 2 of its SMILES, and one step's rate isn't a film's etch rate. The functionals' values are def2-TZVPD single points by PySCF 2.15.1, in SMD water unless another continuum is named, on B3LYP-D4's structures, which a learned potential proposed, and with B3LYP-D4's vibrations. Any CCSD(T) is Psi4 1.11's DLPNO, with MP2's correction to the basis limit and ωB97M-V's solvation. The separate reactants are the cluster alone, and the etchant with its waters, each at 1 mol/L but for water, which is pure. Every method's barrier is along the path whose top is the lowest found by ωB97M-V, though it may start from a minimum beside that path, and every method's highest free energy is on that same path, which needn't be the lowest by the other methods. These calculations missed their check against measurements. ωB97M-V's barriers are 13 kJ/mol (17%) off on average for molecules in water, and order 49 of 53 clearly different pairs rightly, but its differences are about as far off as the measured ones are large. Against films' etch rates it's 27 kJ/mol (30%) off for Si, Ge and their compounds, and 44 (54%) too low for metals' oxides. It orders only 24 of 35 clear pairs of films rightly, and wrongly makes nitride faster than silica in dilute HF, and Ge slower than Si in H₂O₂.", "In our oxidations by peroxides, ωB97M-V is on average 14 kJ/mol (about 12% of the barrier) above CCSD(T) at 100 highest saddles whose O–O is over 1.7 Å, by up to 49, but on average level with it at 292 shorter ones. So a barrier with a long O–O is probably too high, and its choice between two mechanisms with unlike O–O lengths is unreliable.", "The products' complex is the lowest oxidised form that was found, which may lie further steps beyond the last saddle.", "The etchant's parts start together, and the cost of bringing them together from a dilute bath is left out."], "members": [{"member": "SiH(SiH₃)₂–SiH₃", "note": "Oxidation in one step. Its zero leaves out the coming together of C₂H₄O₃ and HF from a dilute bath, whose free energy is +7 kJ/mol by ωB97M-V at 1 mol/L, from three waters round each.", "ωB97M-V": 119.1, "PBE0-D3(BJ)": 108.1, "r²SCAN-D4": 81.5, "LC-ωPBE-D3(BJ)": 137.1, "ωB97M-V in C-PCM": 123.5}, {"member": "SiH(OSiH₃)(SiH₃)–SiH₃", "note": "Oxidation in several steps. Its zero leaves out the coming together of C₂H₄O₃ and HF from a dilute bath, whose free energy is +7 kJ/mol by ωB97M-V at 1 mol/L, from three waters round each.", "ωB97M-V": 92.1, "PBE0-D3(BJ)": 81.8, "r²SCAN-D4": 72.1, "LC-ωPBE-D3(BJ)": 106.2, "ωB97M-V in C-PCM": 100.1}, {"member": "SiH(OSiH₃)₂–SiH₃", "note": "Oxidation in several steps. Its zero leaves out the coming together of C₂H₄O₃ and HF from a dilute bath, whose free energy is +7 kJ/mol by ωB97M-V at 1 mol/L, from three waters round each.", "ωB97M-V": 94.6, "PBE0-D3(BJ)": 85.1, "r²SCAN-D4": 60.3, "LC-ωPBE-D3(BJ)": 109.9, "ωB97M-V in C-PCM": 101.7}], "agreement": {"margin": 4.0, "all methods": {"on_each_member's_sign": {"agree": 3, "disagree": 0}, "on_each_pair's_order": {"agree": 2, "disagree": 0, "too_close_to_tell": 1}}, "PBE0-D3(BJ) against ωB97M-V": {"on_each_member's_sign": {"agree": 3, "disagree": 0}, "on_each_pair's_order": {"agree": 2, "disagree": 0, "too_close_to_tell": 1}, "mean_difference": -10.3, "mean_absolute_difference_as_percent_of_the_mean_size": 10.1, "mean_absolute_difference_in_changes_between_members_as_percent_of_their_mean_size": 5.6}, "r²SCAN-D4 against ωB97M-V": {"on_each_member's_sign": {"agree": 3, "disagree": 0}, "on_each_pair's_order": {"agree": 2, "disagree": 0, "too_close_to_tell": 1}, "mean_difference": -30.6, "mean_absolute_difference_as_percent_of_the_mean_size": 30.1, "mean_absolute_difference_in_changes_between_members_as_percent_of_their_mean_size": 65.2}, "LC-ωPBE-D3(BJ) against ωB97M-V": {"on_each_member's_sign": {"agree": 3, "disagree": 0}, "on_each_pair's_order": {"agree": 2, "disagree": 0, "too_close_to_tell": 1}, "mean_difference": 15.8, "mean_absolute_difference_as_percent_of_the_mean_size": 15.5, "mean_absolute_difference_in_changes_between_members_as_percent_of_their_mean_size": 14.4}, "ωB97M-V in C-PCM against ωB97M-V": {"on_each_member's_sign": {"agree": 3, "disagree": 0}, "on_each_pair's_order": {"agree": 2, "disagree": 0, "too_close_to_tell": 1}, "mean_difference": 6.5, "mean_absolute_difference_as_percent_of_the_mean_size": 6.4, "mean_absolute_difference_in_changes_between_members_as_percent_of_their_mean_size": 13.3}}}, {"quantity": "the path's highest free energy above the separate reactants at 25 °C, in kJ/mol", "methods_and_checks": ["Each cluster is a free molecule, whose name gives the bond that breaks after a dash, or as atoms 1 and 2 of its SMILES, and one step's rate isn't a film's etch rate. The functionals' values are def2-TZVPD single points by PySCF 2.15.1, in SMD water unless another continuum is named, on B3LYP-D4's structures, which a learned potential proposed, and with B3LYP-D4's vibrations. Any CCSD(T) is Psi4 1.11's DLPNO, with MP2's correction to the basis limit and ωB97M-V's solvation. The separate reactants are the cluster alone, and the etchant with its waters, each at 1 mol/L but for water, which is pure. Every method's barrier is along the path whose top is the lowest found by ωB97M-V, though it may start from a minimum beside that path, and every method's highest free energy is on that same path, which needn't be the lowest by the other methods. These calculations missed their check against measurements. ωB97M-V's barriers are 13 kJ/mol (17%) off on average for molecules in water, and order 49 of 53 clearly different pairs rightly, but its differences are about as far off as the measured ones are large. Against films' etch rates it's 27 kJ/mol (30%) off for Si, Ge and their compounds, and 44 (54%) too low for metals' oxides. It orders only 24 of 35 clear pairs of films rightly, and wrongly makes nitride faster than silica in dilute HF, and Ge slower than Si in H₂O₂.", "In our oxidations by peroxides, ωB97M-V is on average 14 kJ/mol (about 12% of the barrier) above CCSD(T) at 100 highest saddles whose O–O is over 1.7 Å, by up to 49, but on average level with it at 292 shorter ones. So a barrier with a long O–O is probably too high, and its choice between two mechanisms with unlike O–O lengths is unreliable.", "The products' complex is the lowest oxidised form that was found, which may lie further steps beyond the last saddle.", "The etchant's parts start together, and the cost of bringing them together from a dilute bath is left out."], "members": [{"member": "SiH(SiH₃)₂–SiH₃", "ωB97M-V": 119.1, "PBE0-D3(BJ)": 108.1, "r²SCAN-D4": 81.5, "LC-ωPBE-D3(BJ)": 137.1, "ωB97M-V in C-PCM": 123.5}, {"member": "SiH(OSiH₃)(SiH₃)–SiH₃", "ωB97M-V": 92.1, "PBE0-D3(BJ)": 81.8, "r²SCAN-D4": 72.1, "LC-ωPBE-D3(BJ)": 106.2, "ωB97M-V in C-PCM": 100.1}, {"member": "SiH(OSiH₃)₂–SiH₃", "ωB97M-V": 94.6, "PBE0-D3(BJ)": 85.1, "r²SCAN-D4": 60.3, "LC-ωPBE-D3(BJ)": 109.9, "ωB97M-V in C-PCM": 101.7}], "agreement": {"margin": 4.0, "all methods": {"on_each_member's_sign": {"agree": 3, "disagree": 0}, "on_each_pair's_order": {"agree": 2, "disagree": 0, "too_close_to_tell": 1}}, "PBE0-D3(BJ) against ωB97M-V": {"on_each_member's_sign": {"agree": 3, "disagree": 0}, "on_each_pair's_order": {"agree": 2, "disagree": 0, "too_close_to_tell": 1}, "mean_difference": -10.3, "mean_absolute_difference_as_percent_of_the_mean_size": 10.1, "mean_absolute_difference_in_changes_between_members_as_percent_of_their_mean_size": 5.6}, "r²SCAN-D4 against ωB97M-V": {"on_each_member's_sign": {"agree": 3, "disagree": 0}, "on_each_pair's_order": {"agree": 2, "disagree": 0, "too_close_to_tell": 1}, "mean_difference": -30.6, "mean_absolute_difference_as_percent_of_the_mean_size": 30.1, "mean_absolute_difference_in_changes_between_members_as_percent_of_their_mean_size": 65.2}, "LC-ωPBE-D3(BJ) against ωB97M-V": {"on_each_member's_sign": {"agree": 3, "disagree": 0}, "on_each_pair's_order": {"agree": 2, "disagree": 0, "too_close_to_tell": 1}, "mean_difference": 15.8, "mean_absolute_difference_as_percent_of_the_mean_size": 15.5, "mean_absolute_difference_in_changes_between_members_as_percent_of_their_mean_size": 14.4}, "ωB97M-V in C-PCM against ωB97M-V": {"on_each_member's_sign": {"agree": 3, "disagree": 0}, "on_each_pair's_order": {"agree": 2, "disagree": 0, "too_close_to_tell": 1}, "mean_difference": 6.5, "mean_absolute_difference_as_percent_of_the_mean_size": 6.4, "mean_absolute_difference_in_changes_between_members_as_percent_of_their_mean_size": 13.3}}}]}